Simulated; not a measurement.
{"series": "Adsorption of the compounds MMe3 on Ir(111), with a quarter layer of O in fcc hollows (2×2)", "what_changes": "the central atom M", "about": "These values are gathered from the members' own records, and the series may have further members that aren't given here. A pair of members is compared in the methods that have both. The methods disagree on it if two put it in opposite orders, each by more than any stated margin, and it's otherwise too close to tell if one is within that margin. Signs are counted likewise. A percentage is null where the mean size is within the margin. Agreement between methods doesn't show that they're right.", "quantities": [{"quantity": "adsorption energy, in eV", "methods_and_checks": ["Plane-wave PAW DFT, with one adsorbate in a periodic slab's cell. A learned potential proposed the poses, r²SCAN+rVV10 relaxed the best, and the other functionals took its lowest structure, which they relaxed again on metals and left as it was elsewhere, so another form may be lower in them. Each value is for the lowest structure found in which the adsorbate stays whole, counted from the clean slab and the free adsorbate, and is negative for binding. A member that reacted in every start, or in effect in its lowest structure, is missing. Reactions weren't searched for and no barrier was calculated, so a member with no remark on a lower product may be only metastable too. Members can also differ in their cell, as each one's coverage shows, and unlike surfaces in their slab's thickness and in how fully they're ended."], "members": [{"member": "BMe3", "note": "1.0 per nm²; B bonded to the surface's O at 1.67 Å; its class is unchecked against measurements", "r²SCAN+rVV10": -0.68, "rev-vdW-DF2": -0.54, "vdW-DF2": -0.46}, {"member": "GaMe3", "note": "1.0 per nm²; H partly bonded to the surface's Ir at 2.15 Å; the search also met a lower product of a reaction, at -3.36 eV in r²SCAN+rVV10; its class is unchecked against measurements", "r²SCAN+rVV10": -0.97, "rev-vdW-DF2": -0.72, "vdW-DF2": -0.59}, {"member": "InMe3", "note": "1.0 per nm²; In bonded to the surface's Ir at 3.16 Å; the search also met a lower product of a reaction, at -3.85 eV in r²SCAN+rVV10; its class is unchecked against measurements", "r²SCAN+rVV10": -1.23, "rev-vdW-DF2": -0.95, "vdW-DF2": -0.71}], "agreement": {"margin": 0.05, "all methods": {"on_each_member's_sign": {"agree": 3, "disagree": 0}, "on_each_pair's_order": {"agree": 3, "disagree": 0}}, "rev-vdW-DF2 against r²SCAN+rVV10": {"on_each_member's_sign": {"agree": 3, "disagree": 0}, "on_each_pair's_order": {"agree": 3, "disagree": 0}, "mean_difference": 0.223, "mean_absolute_difference_as_percent_of_the_mean_size": 23.3, "mean_absolute_difference_in_changes_between_members_as_percent_of_their_mean_size": 25.5}, "vdW-DF2 against r²SCAN+rVV10": {"on_each_member's_sign": {"agree": 3, "disagree": 0}, "on_each_pair's_order": {"agree": 3, "disagree": 0}, "mean_difference": 0.373, "mean_absolute_difference_as_percent_of_the_mean_size": 38.9, "mean_absolute_difference_in_changes_between_members_as_percent_of_their_mean_size": 54.5}}}]}